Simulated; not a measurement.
{"series": "added HX (0.7 per nm², or 1/2 for each (1×1) cell of the unreconstructed face), on a rearranged form of bare β-Ga₂O₃(010)", "what_changes": "the halogen X", "about": "These values are gathered from the members' own records, and the series may have further members that aren't given here. A pair of members is compared in the methods that have both. The methods disagree on it if two put it in opposite orders, each by more than any stated margin, and it's otherwise too close to tell if one is within that margin. Signs are counted likewise. A percentage is null where the mean size is within the margin. Agreement between methods doesn't show that they're right.", "quantities": [{"quantity": "the mean energy of HX(g) → HX(surface, split or whole), in eV", "methods_and_checks": ["r²SCAN+rVV10, on the lowest structures that a search on learned potentials and DFT's relaxations found. A mean or a change counts from the starting surface. RPBE, rev-vdW-DF2 and HSE06 are single points on the r²SCAN+rVV10 structures and lattice, and of those only rev-vdW-DF2 has dispersion. The cell keeps the untreated lattice, so a modified layer can be strained. Energies have no zero-point, thermal or spin–orbit terms, and none is a barrier. These values haven't been checked against measurements. The starting surface is a rearranged form, which a search with nothing added found below the surface as it was first made."], "members": [{"member": "F", "note": "Back bonds broken in the cell: 2. Added atoms that lie beneath a neighbour, other than H on N, O or a halogen: 0. Still whole: 0 of the 1 HF.", "r²SCAN+rVV10": -2.55, "RPBE": -1.6, "rev-vdW-DF2": -2.14, "HSE06": -2.24}, {"member": "Cl", "note": "Back bonds broken in the cell: 2. Added atoms that lie beneath a neighbour, other than H on N, O or a halogen: 0. Still whole: 0 of the 1 HCl. A structure with no broken back bond, and no added atom beneath a neighbour, is within 0.01 eV for each added atom, which is too near to rank.", "r²SCAN+rVV10": -2.42, "RPBE": -1.32, "rev-vdW-DF2": -2.06, "HSE06": -2.07}, {"member": "Br", "note": "The added atoms lie on the surface, and break none of its back bonds. Still whole: 0 of the 1 HBr.", "r²SCAN+rVV10": -2.57, "RPBE": -1.8, "rev-vdW-DF2": -2.23, "HSE06": -2.35}], "agreement": {"margin": 0.03, "all methods": {"on_each_member's_sign": {"agree": 3, "disagree": 0}, "on_each_pair's_order": {"agree": 2, "disagree": 0, "too_close_to_tell": 1}}, "RPBE against r²SCAN+rVV10": {"on_each_member's_sign": {"agree": 3, "disagree": 0}, "on_each_pair's_order": {"agree": 2, "disagree": 0, "too_close_to_tell": 1}, "mean_difference": 0.94, "mean_absolute_difference_as_percent_of_the_mean_size": 37.4, "mean_absolute_difference_in_changes_between_members_as_percent_of_their_mean_size": 220.0}, "rev-vdW-DF2 against r²SCAN+rVV10": {"on_each_member's_sign": {"agree": 3, "disagree": 0}, "on_each_pair's_order": {"agree": 2, "disagree": 0, "too_close_to_tell": 1}, "mean_difference": 0.37, "mean_absolute_difference_as_percent_of_the_mean_size": 14.7, "mean_absolute_difference_in_changes_between_members_as_percent_of_their_mean_size": 46.7}, "HSE06 against r²SCAN+rVV10": {"on_each_member's_sign": {"agree": 3, "disagree": 0}, "on_each_pair's_order": {"agree": 2, "disagree": 0, "too_close_to_tell": 1}, "mean_difference": 0.293, "mean_absolute_difference_as_percent_of_the_mean_size": 11.7, "mean_absolute_difference_in_changes_between_members_as_percent_of_their_mean_size": 86.7}}}, {"quantity": "the rise of the vacuum level over the slab's inside, in eV", "methods_and_checks": [{"for": ["F", "Cl"], "about": "r²SCAN+rVV10, on the lowest structures that a search on learned potentials and DFT's relaxations found. A mean or a change counts from the starting surface. RPBE, rev-vdW-DF2 and HSE06 are single points on the r²SCAN+rVV10 structures and lattice, and of those only rev-vdW-DF2 has dispersion. The cell keeps the untreated lattice, so a modified layer can be strained. Energies have no zero-point, thermal or spin–orbit terms, and none is a barrier. These values haven't been checked against measurements. The starting surface is a rearranged form, which a search with nothing added found below the surface as it was first made. A rebuilt layer's shift of levels depends on the structure that its search ended in, which all the methods share. In 76 such layers a second search moved it by a mean 22% (0.24 eV) in r²SCAN+rVV10, and by up to 2 eV, with a change of sign. It moved 78 plain overlayers' shifts by a mean 4%, and seven of those by 0.05 to 0.5 eV."}, {"for": ["Br"], "about": "r²SCAN+rVV10, on the lowest structures that a search on learned potentials and DFT's relaxations found. A mean or a change counts from the starting surface. RPBE, rev-vdW-DF2 and HSE06 are single points on the r²SCAN+rVV10 structures and lattice, and of those only rev-vdW-DF2 has dispersion. The cell keeps the untreated lattice, so a modified layer can be strained. Energies have no zero-point, thermal or spin–orbit terms, and none is a barrier. These values haven't been checked against measurements. The starting surface is a rearranged form, which a search with nothing added found below the surface as it was first made."}], "members": [{"member": "F", "r²SCAN+rVV10": -0.29, "RPBE": -0.27, "rev-vdW-DF2": -0.27, "HSE06": -0.3}, {"member": "Cl", "r²SCAN+rVV10": -0.21, "RPBE": -0.2, "rev-vdW-DF2": -0.2, "HSE06": -0.22}, {"member": "Br", "r²SCAN+rVV10": -0.29, "RPBE": -0.27, "rev-vdW-DF2": -0.29, "HSE06": -0.29}], "agreement": {"margin": 0.03, "all methods": {"on_each_member's_sign": {"agree": 3, "disagree": 0}, "on_each_pair's_order": {"agree": 2, "disagree": 0, "too_close_to_tell": 1}}, "RPBE against r²SCAN+rVV10": {"on_each_member's_sign": {"agree": 3, "disagree": 0}, "on_each_pair's_order": {"agree": 2, "disagree": 0, "too_close_to_tell": 1}, "mean_difference": 0.0167, "mean_absolute_difference_as_percent_of_the_mean_size": 6.3, "mean_absolute_difference_in_changes_between_members_as_percent_of_their_mean_size": 12.5}, "rev-vdW-DF2 against r²SCAN+rVV10": {"on_each_member's_sign": {"agree": 3, "disagree": 0}, "on_each_pair's_order": {"agree": 2, "disagree": 0, "too_close_to_tell": 1}, "mean_difference": 0.01, "mean_absolute_difference_as_percent_of_the_mean_size": 3.8, "mean_absolute_difference_in_changes_between_members_as_percent_of_their_mean_size": 25.0}, "HSE06 against r²SCAN+rVV10": {"on_each_member's_sign": {"agree": 3, "disagree": 0}, "on_each_pair's_order": {"agree": 2, "disagree": 0, "too_close_to_tell": 1}, "mean_difference": -0.00667, "mean_absolute_difference_as_percent_of_the_mean_size": 2.5, "mean_absolute_difference_in_changes_between_members_as_percent_of_their_mean_size": 12.5}}}]}